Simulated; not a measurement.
{"title": "Ordered monolayers of R–OH (R = butyl) on bare Al(111)", "method": "Plane-wave PAW DFT in VASP 6.6.1, at 0 K with no vibrations. rev-vdW-DF2 relaxed the structures, and r²SCAN+rVV10, optB88-vdW and BEEF-vdW are single points on those. The three vdW-DFs use VASP's recommended PAW datasets at 500 eV, and r²SCAN+rVV10 harder ones at 600 eV. The single points have real-space projectors, a dipole correction and on a metal a finer mesh of k-points than the relaxations. Smearing is Gaussian, of 0.15 eV on a metal and otherwise 0.03, and energies are extrapolated to none. At each density, rigid molecules with extended chains were packed from random starts, the learned potential PET-MAD-S with D3 relaxed and varied the best of those, and DFT relaxed the lowest few. The free molecule is the lowest of up to four conformers, with its chain extended. Where a layer seemed to lie too high it had a further start, which was built from a like layer with another tail or on a like face, or came from a longer search on the potential.", "known_errors": "This kind of calculation missed our marks against measured monolayers, each of which was compared at its measured density, or else at the one with the lowest energy per molecule. For 33 layers the change of work function was off by 0.5 to 0.6 eV (69 to 87%, by the functional), mostly too negative, which is about as poor as guessing one value. Only 8 of those were measured from a clean face, and there rev-vdW-DF2 was off by 0.4 eV (56%). The tilts of 22 were off by 23° (109%), mostly too large. The thicknesses of 13 were off by 18%, and the densities of 18 by 19%, both mostly too small. The energies are unchecked. A second, harder search of 55 random layers found a packing over 0.1 eV lower for 3 of them, by up to 0.3 eV (16%). It moved their changes of work function, which depend strongly on the packing, by about 0.14 eV (12%) on average, and by up to 1.6 eV. Finer k-points moved 16 layers' energies by at most 0.02 eV (0.3% on average). The layer is a perfect crystal with at most three molecules in its cell, on a flat face. So small a cell can space the heads unevenly, which overstates a layer's crowding. A real layer has disordered chains, domains and pinholes, and may rebuild the face, as thiolates do on Cu, Ag and Au by binding adatoms. The search started from the stated form of the head, with acidic protons free to move, so another form may be lower. No barrier to forming the layer, or to its falling apart, was calculated. The energies leave out the entropy that a gas loses on binding, and any solvent, so they don't by themselves say which density forms. ", "face": {"name": "bare Al(111)", "made": "The slab was cut from the bulk crystal, with 4 atomic layers. The lowest 2 are held at the bulk's places. It keeps the lattice constants of r²SCAN+rVV10, and was relaxed again in each layer's own cell.", "known_error": "This slab is thin: in single points with six more planes, three layers bound 0.05 to 0.14 eV (3 to 4%) more weakly, and their changes of work function were up to 0.1 eV (8%) more negative."}, "molecule": {"formula": "C₄H₁₀O", "smiles": "OCCCC", "R": "butyl"}, "equation": "R–OH → RO* + ½ H₂", "notation": "* marks what is on the face, and a negative energy is downhill from the clean face and the gas. A tilt is from the face's normal, and the thickness runs from the clean face's highest atom to each molecule's highest, both other than H, and is averaged over the cell's molecules. The change of work function is that of the vacuum level over the face, against that under the slab.", "layers": [{"molecules_per_nm²": 4.84, "area_per_molecule_Å²": 20.7, "molecules_in_the_cell": 1, "k_points": "10×10", "energy_of_the_equation_per_molecule_eV": {"rev-vdW-DF2": -1.39, "r²SCAN+rVV10": -1.21, "optB88-vdW": -1.66, "BEEF-vdW": -1.13}, "energy_per_area_in_rev-vdW-DF2_eV_per_nm²": -6.7, "change_of_work_function_eV": {"rev-vdW-DF2": -1.65, "r²SCAN+rVV10": -1.73, "optB88-vdW": -1.62, "BEEF-vdW": -1.6}, "work_function_of_the_clean_slab_eV": {"rev-vdW-DF2": 4.29, "r²SCAN+rVV10": 4.2, "optB88-vdW": 4.26, "BEEF-vdW": 4.32}, "tilt_of_each_tail_degrees": [34], "thickness_Å": 6.0, "gauche_bonds_within_the_cell's_tails": 0, "each_molecule's_bonds_to_the_face_Å": ["O–Al 1.95, O–Al 1.95"], "packings_relaxed_with_the_potential": 51, "DFT's_other_packings_above_it_eV_per_molecule": [0.03, 0.12]}, {"molecules_per_nm²": 4.15, "area_per_molecule_Å²": 24.1, "molecules_in_the_cell": 2, "k_points": "4×9", "energy_of_the_equation_per_molecule_eV": {"rev-vdW-DF2": -1.44, "r²SCAN+rVV10": -1.37, "optB88-vdW": -1.67, "BEEF-vdW": -1.25}, "energy_per_area_in_rev-vdW-DF2_eV_per_nm²": -6.0, "change_of_work_function_eV": {"rev-vdW-DF2": -0.91, "r²SCAN+rVV10": -0.94, "optB88-vdW": -0.88, "BEEF-vdW": -0.84}, "work_function_of_the_clean_slab_eV": {"rev-vdW-DF2": 4.23, "r²SCAN+rVV10": 4.15, "optB88-vdW": 4.21, "BEEF-vdW": 4.27}, "tilt_of_each_tail_degrees": [37, 56], "thickness_Å": 5.4, "gauche_bonds_within_the_cell's_tails": 0, "each_molecule's_bonds_to_the_face_Å": ["O–Al 2.00, O–Al 2.05, O–Al 2.07", "O–Al 1.76"], "packings_relaxed_with_the_potential": 77, "DFT's_other_packings_above_it_eV_per_molecule": [0.06, 0.06, 0.13]}, {"molecules_per_nm²": 3.63, "area_per_molecule_Å²": 27.6, "molecules_in_the_cell": 1, "k_points": "8×8", "energy_of_the_equation_per_molecule_eV": {"rev-vdW-DF2": -1.42, "r²SCAN+rVV10": -1.38, "optB88-vdW": -1.61, "BEEF-vdW": -1.22}, "energy_per_area_in_rev-vdW-DF2_eV_per_nm²": -5.1, "change_of_work_function_eV": {"rev-vdW-DF2": -1.42, "r²SCAN+rVV10": -1.5, "optB88-vdW": -1.41, "BEEF-vdW": -1.38}, "work_function_of_the_clean_slab_eV": {"rev-vdW-DF2": 4.25, "r²SCAN+rVV10": 4.17, "optB88-vdW": 4.23, "BEEF-vdW": 4.29}, "tilt_of_each_tail_degrees": [57], "thickness_Å": 5.1, "gauche_bonds_within_the_cell's_tails": 0, "each_molecule's_bonds_to_the_face_Å": ["O–Al 1.94, O–Al 1.95"], "packings_relaxed_with_the_potential": 57, "DFT's_other_packings_above_it_eV_per_molecule": [0.06, 0.1]}], "between_the_densities": {"molecules_per_nm²_with_the_lowest_energy_per_molecule": {"rev-vdW-DF2": 4.15, "r²SCAN+rVV10": 3.63, "optB88-vdW": 4.15, "BEEF-vdW": 4.15}, "one_density_is_within_0.05_eV_of_the_lowest_in_every_method": true, "energy_of_each_added_molecule_eV": {"from 3.63 to 4.15 per nm²": {"rev-vdW-DF2": -1.6, "r²SCAN+rVV10": -1.3, "optB88-vdW": -2.1, "BEEF-vdW": -1.4}, "from 4.15 to 4.84 per nm²": {"rev-vdW-DF2": -1.1, "r²SCAN+rVV10": -0.2, "optB88-vdW": -1.6, "BEEF-vdW": -0.4}}, "note": "An added molecule's energy is a small difference between two layers, which magnifies their errors several times."}, "structure_of_one_layer": {"molecules_per_nm²": 4.84, "cell_Å": [[-4.23, -2.442, 0.0], [0.0, -4.885, 0.0], [0.0, 0.0, 30.0]], "atoms_Å": ["Al -2.82 -3.26 1.00 held", "Al -1.41 -4.07 3.30 held", "Al -0.06 -0.02 5.63", "Al -2.83 -2.76 7.85", "Al -1.41 -0.81 1.00 held", "Al 0.00 -1.63 3.30 held", "Al -2.83 -4.99 6.14", "Al -1.40 -0.33 8.55", "Al 0.00 -3.26 1.00 held", "Al -2.82 -1.63 3.30 held", "Al -1.36 -2.46 5.63", "Al -0.06 -2.78 8.53", "O -2.85 -5.23 9.84", "C -2.84 -4.48 11.08", "C -4.02 -4.84 11.96", "C -3.99 -4.10 13.30", "C -5.18 -4.43 14.19", "H -2.85 -3.39 10.84", "H -1.88 -4.69 11.59", "H -4.96 -4.60 11.42", "H -4.02 -5.93 12.13", "H -3.05 -4.34 13.83", "H -3.96 -3.01 13.11", "H -6.13 -4.18 13.69", "H -5.14 -3.88 15.14", "H -5.21 -5.51 14.43"]}, "run_times": ["rev-vdW-DF2 relaxation of a molecule in VASP, with the learned potential PET-MAD-S choosing the steps, 2 runs (15 atoms): 256 to 331 s each on 32 vCPUs (AMD EPYC).", "single points of a molecule in VASP, in rev-vdW-DF2, optB88-vdW, BEEF-vdW (15 atoms): 272 s on 32 vCPUs (AMD EPYC).", "single points of a molecule in VASP, in r²SCAN+rVV10 (15 atoms): 201 s on 32 vCPUs (AMD EPYC).", "rev-vdW-DF2 relaxation of a molecule in VASP, with the learned potential PET-MAD-S choosing the steps (2 atoms): 160 s on 8 vCPUs (AMD EPYC).", "single points of a molecule in VASP, in rev-vdW-DF2, optB88-vdW, BEEF-vdW (2 atoms): 206 s on 8 vCPUs (AMD EPYC).", "single points of a molecule in VASP, in r²SCAN+rVV10 (2 atoms): 183 s on 8 vCPUs (AMD EPYC).", "search over packings with the learned potential PET-MAD-S and D3, 2 runs (26 to 30 atoms): 103 to 179 s each on 16 vCPUs (AMD EPYC).", "rev-vdW-DF2 relaxation in VASP, with the learned potential PET-MAD-S choosing the steps, 15 runs (12 to 30 atoms): 340 to 2,008 s each on 16 vCPUs (AMD EPYC, Intel Xeon).", "single points in VASP, in rev-vdW-DF2, optB88-vdW, BEEF-vdW, 8 runs (12 to 30 atoms): 315 to 906 s each on 16 vCPUs (AMD EPYC, Intel Xeon).", "single points in VASP, in r²SCAN+rVV10, 6 runs (12 to 56 atoms): 421 to 1,036 s each on 32 vCPUs (AMD EPYC, Intel Xeon).", "single points in VASP, in rev-vdW-DF2, with spin, 2 runs (26 to 30 atoms): 224 to 323 s each on 16 vCPUs (AMD EPYC).", "search over packings with the learned potential PET-MAD-S and D3 (56 atoms): 243 s on 32 vCPUs (AMD EPYC).", "rev-vdW-DF2 relaxation in VASP, with the learned potential PET-MAD-S choosing the steps, 4 runs (56 atoms): 743 to 1,565 s each on 32 vCPUs (AMD EPYC).", "single points in VASP, in rev-vdW-DF2, optB88-vdW, BEEF-vdW, 2 runs (56 atoms): 951 to 1,108 s each on 32 vCPUs (AMD EPYC, Intel Xeon).", "single points in VASP, in rev-vdW-DF2, with spin (56 atoms): 459 s on 32 vCPUs (Intel Xeon)."]}